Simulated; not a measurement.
{"formula": "Fr3HI2", "space_group": "P-3m1", "property": "band gap", "method": {"name": "HSE06, without phonons or spin–orbit coupling, but for the values that name the coupling", "program": "dft", "known_error": "In our tests on 150 semiconductors to which it gave 1 to 4 eV, HSE06 missed the measured gap by 0.3 eV on average, and was up to about 1 eV too narrow in ionic ones."}, "notes": ["The change that spin–orbit coupling makes to the gap is from HSE06 made self-consistent with it.", "The remaining notes are on the crystal's structure and ground state.", "Nearly all the compounds of Fr from which the hull is built are copies of like elements' compounds, so a missing competing phase is likelier than usual."], "structure": {"cell": {"a": 5.152, "c": 13.04}, "sites": [["Fr", "1a", 0, 0, 0], ["Fr", "2d", "1/3", "2/3", 0.3781], ["H", "1b", 0, 0, 0.5], ["I", "2d", "1/3", "2/3", 0.8106]], "relaxed_in": "r²SCAN+rVV10", "starting_structure": "a guess, made by putting other elements into another crystal's structure, with its cell estimated from like compounds, by learned potentials and a fit to DFT's volumes"}, "values": {"band_gap_eV": 3.64, "gap_type": "indirect", "valence_top_at": "H", "conduction_bottom_at": "A", "least_direct_gap_eV": 3.89, "least_direct_gap_at": "A", "band_gap_with_spin_orbit_eV": 3.62, "least_direct_gap_with_spin_orbit_eV": 3.83}, "ground_state": {"method": "r²SCAN+rVV10", "program": "dft", "energy_above_hull_meV_per_atom": 64, "band_gap_eV": 3.0, "band_gap_with_spin_orbit_eV": 2.99, "magnetic_order": "none"}, "run_times": {"this_property": ["HSE06 single point with band energies, 2 runs (6 atoms, 36 k-points): 19 s (bands at 2 k-points) and 22 s (bands at 3 k-points) on 16 vCPUs (Intel Xeon).", "HSE06+SOC single point with band energies (6 atoms, 36 k-points, bands at 2 k-points): 39 min on 32 vCPUs (Intel Xeon).", "Together these used 21 vCPU-hours."]}}